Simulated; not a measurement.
{"material": "amorphous Sr₄₉Si₄₃La₈ oxide", "family": "silicate, aluminate and oxynitride glasses", "design": {"Al": 0, "Mg": 0, "Sr": 49, "La": 8, "Y": 0, "Sc": 0, "Ta": 0, "Ti": 0, "nitrogen": 0}, "nominal_atomic_percent": {"Sr": 19.84, "Si": 17.41, "La": 3.24, "O": 59.51}, "method": "One small cell of this glass, which a learned potential quenched from the melt. r²SCAN in the DFT code relaxed the atoms without spin, in a cell whose volume the potential had set, and HSE06 was run on the result. A gap lies between a cell's highest filled and lowest empty levels at Γ, so tail and defect states count. The formation energy is from the elements' crystals and O₂ and N₂ molecules, with no correction. The quench is many orders of magnitude faster than any real melt's, and the glass has no hydrogen or pores, so a deposited film may be denser or lighter. This composition may crystallise or unmix when it is really melted.", "check_against_measurements": "None of these values has been checked against measurements.", "atoms_in_the_cell": {"La": 2, "O": 47, "Si": 14, "Sr": 16}, "shows_crystalline_order": false, "formation_energy_ev_per_atom": -3.192, "r2scan_gap_ev": 4.097, "hse06_gap_ev": 5.103, "relaxation": {"converged": true, "steps": 6, "energy_change_ev": -0.091, "largest_force_left_ev_per_angstrom": 0.057}, "structure_from_the_learned_potential": {"cubic_cell_side_angstrom": 10.675, "positions_angstrom": {"La": [[6.624, 3.301, 8.859], [3.343, 1.293, 3.758]], "O": [[6.59, 10.578, 6.791], [6.383, 6.119, 9.236], [9.15, 10.319, 7.832], [8.222, 7.307, 6.754], [8.329, 2.336, 3.752], [1.901, 2.847, 3.725], [9.923, 0.535, 2.961], [7.255, 10.641, 2.965], [10.509, 5.644, 4.687], [4.97, 2.079, 6.342], [1.548, 4.213, 9.427], [5.996, 3.549, 0.653], [4.479, 4.407, 8.879], [2.077, 1.16, 8.245], [8.727, 0.134, 5.283], [1.816, 8.175, 4.182], [7.796, 5.87, 4.458], [8.838, 0.796, 10.257], [0.274, 3.969, 6.715], [5.8, 7.061, 5.806], [7.147, 4.82, 6.741], [9.272, 7.937, 3.804], [4.001, 10.365, 7.097], [1.044, 6.956, 1.444], [0.635, 4.413, 1.243], [3.92, 7.024, 8.454], [9.772, 6.289, 10.478], [6.191, 7.745, 1.671], [7.823, 9.102, 9.816], [0.508, 6.616, 7.127], [4.722, 3.492, 3.052], [10.564, 9.421, 10.04], [4.169, 9.494, 4.142], [4.469, 9.068, 0.112], [3.647, 7.661, 2.328], [8.602, 3.727, 9.816], [2.319, 10.065, 2.312], [4.416, 6.326, 0.259], [1.736, 9.221, 7.429], [2.335, 5.341, 5.662], [1.803, 0.611, 5.684], [8.216, 2.048, 7.111], [1.077, 2.088, 0.259], [3.183, 3.713, 0.935], [5.477, 1.108, 8.844], [9.381, 5.703, 2.329], [4.465, 1.449, 1.389]], "Si": [[2.944, 8.87, 3.249], [10.573, 5.903, 1.121], [4.742, 5.932, 9.332], [7.203, 6.275, 6.029], [1.694, 3.584, 0.214], [4.691, 7.767, 1.045], [8.151, 0.485, 6.807], [5.218, 0.778, 7.278], [8.48, 0.708, 3.671], [9.271, 6.342, 3.854], [0.766, 5.398, 6.077], [9.129, 10.014, 9.568], [4.672, 3.079, 1.459], [2.328, 0.017, 7.113]], "Sr": [[0.015, 2.258, 4.92], [0.015, 9.141, 1.992], [6.503, 3.435, 4.81], [3.347, 7.647, 6.145], [9.206, 5.573, 8.288], [6.432, 10.629, 0.585], [9.45, 2.48, 1.262], [6.499, 8.558, 3.916], [2.854, 3.492, 7.422], [1.442, 7.517, 9.329], [2.494, 5.161, 3.103], [2.807, 0.333, 10.591], [10.404, 2.233, 8.728], [7.308, 5.765, 0.74], [6.252, 8.359, 8.202], [10.454, 8.707, 5.926]]}}, "structure_relaxed_by_dft": {"cubic_cell_side_angstrom": 10.675, "positions_angstrom": {"La": [[6.63, 3.308, 8.861], [3.331, 1.275, 3.752]], "O": [[6.604, 10.576, 6.797], [6.405, 6.146, 9.229], [9.156, 10.305, 7.83], [8.221, 7.311, 6.712], [8.34, 2.331, 3.79], [1.853, 2.818, 3.682], [9.925, 0.516, 2.99], [7.254, 10.665, 2.971], [10.498, 5.65, 4.711], [4.99, 2.081, 6.383], [1.533, 4.253, 9.42], [5.962, 3.566, 0.643], [4.492, 4.438, 8.861], [2.105, 1.156, 8.276], [8.732, 0.117, 5.292], [1.792, 8.181, 4.194], [7.791, 5.874, 4.436], [8.879, 0.777, 10.271], [0.286, 3.986, 6.739], [5.788, 7.037, 5.779], [7.156, 4.832, 6.738], [9.297, 7.928, 3.775], [4.02, 10.361, 7.095], [1.024, 6.951, 1.463], [0.618, 4.408, 1.233], [3.957, 7.051, 8.426], [9.748, 6.293, 10.503], [6.159, 7.795, 1.643], [7.831, 9.102, 9.811], [0.523, 6.625, 7.128], [4.703, 3.501, 3.054], [10.576, 9.387, 10.013], [4.146, 9.455, 4.145], [4.384, 9.059, 0.118], [3.619, 7.628, 2.331], [8.609, 3.72, 9.811], [2.316, 10.04, 2.31], [4.417, 6.334, 0.23], [1.74, 9.234, 7.412], [2.328, 5.335, 5.644], [1.843, 0.666, 5.714], [8.24, 2.032, 7.127], [1.085, 2.108, 0.232], [3.172, 3.736, 0.917], [5.498, 1.08, 8.869], [9.377, 5.676, 2.335], [4.434, 1.465, 1.396]], "Si": [[2.925, 8.843, 3.251], [10.563, 5.897, 1.131], [4.766, 5.958, 9.306], [7.197, 6.274, 6.005], [1.69, 3.608, 0.198], [4.651, 7.761, 1.041], [8.162, 0.478, 6.811], [5.234, 0.77, 7.305], [8.487, 0.711, 3.689], [9.276, 6.334, 3.853], [0.772, 5.403, 6.086], [9.145, 10.001, 9.568], [4.652, 3.088, 1.461], [2.345, 0.031, 7.13]], "Sr": [[0.03, 2.261, 4.951], [10.674, 9.131, 1.98], [6.505, 3.4, 4.848], [3.355, 7.654, 6.124], [9.188, 5.61, 8.303], [6.398, 10.582, 0.576], [9.502, 2.45, 1.278], [6.479, 8.585, 3.912], [2.867, 3.493, 7.449], [1.488, 7.494, 9.33], [2.486, 5.137, 3.092], [2.795, 0.33, 10.609], [10.406, 2.264, 8.717], [7.298, 5.781, 0.747], [6.272, 8.364, 8.174], [10.468, 8.709, 5.901]]}}, "run_times": ["a learned potential's quench at 7 K/ps in LAMMPS, 4 melts to a run, 4 runs (398 to 400 atoms): 2,360 to 2,585 s each on 4 vCPUs (AMD EPYC, Intel Xeon).", "a learned potential's quench of 6 small cells in LAMMPS (79 atoms): 148 s on 4 vCPUs (AMD EPYC).", "r²SCAN relaxation, 6 runs (79 atoms): 24 to 88 s each on 16 vCPUs (AMD EPYC, Intel Xeon).", "r²SCAN single point, 6 runs (79 atoms): 7 to 20 s each on 16 vCPUs (AMD EPYC, Intel Xeon).", "HSE06 single point, 6 runs (79 atoms): 15 to 35 s each on 16 vCPUs (AMD EPYC, Intel Xeon)."]}